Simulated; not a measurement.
{"series": "The slip by 1/2[1 -1 0] on (1 1 1), in the shuffle set in zinc-blende SiC, by normal strain", "what_changes": "the normal strain", "about": "These values are gathered from the members' own records, and the series may have further members that aren't given here. A pair of members is compared in the methods that have both. The methods disagree on it if two put it in opposite orders, each by more than any stated margin, and it's otherwise too close to tell if one is within that margin. Signs are counted likewise. A percentage is null where the mean size is within the margin. Agreement between methods doesn't show that they're right.", "quantities": [{"quantity": "the highest energy on the straight path, in mJ/m²", "methods_and_checks": [{"for": ["−3% of normal strain", "+3% of normal strain"], "about": "r²SCAN relaxed a member in our DFT code, with plane waves and PAW, and any other functional is a single point on that structure, scaled to its own volume but for HSE06 and TASK. The strain lies along the normal, with the plane's lattice held. Every functional's energy is at r²SCAN's constant normal stress, and counts the work done against that, which is most of the strain's effect, so their agreement on it says little. The energy of slip hasn't been checked against measurements. The effect of strain or of carriers hasn't been checked against measurements."}, {"for": ["none"], "about": "r²SCAN relaxed a member in our DFT code, with plane waves and PAW, and any other functional is a single point on that structure, scaled to its own volume but for HSE06 and TASK. The energy of slip hasn't been checked against measurements."}], "members": [{"member": "−3% of normal strain", "r2SCAN": 4310.0, "HSE06": 4357.0, "PBEsol": 3835.0, "LDA": 3958.0}, {"member": "none", "r2SCAN": 4159.0, "HSE06": 4226.0, "PBEsol": 3716.0, "LDA": 3839.0, "r2SCAN in VASP": 4188.0}, {"member": "+3% of normal strain", "r2SCAN": 3933.0, "HSE06": 4042.0, "PBEsol": 3539.0, "LDA": 3664.0}], "agreement": {"margin": 5.0, "all methods": {"on_each_member's_sign": {"agree": 3, "disagree": 0}, "on_each_pair's_order": {"agree": 3, "disagree": 0}}, "HSE06 against r2SCAN": {"on_each_member's_sign": {"agree": 3, "disagree": 0}, "on_each_pair's_order": {"agree": 3, "disagree": 0}, "mean_difference": 74.3, "mean_absolute_difference_as_percent_of_the_mean_size": 1.8, "mean_absolute_difference_in_changes_between_members_as_percent_of_their_mean_size": 16.4}, "PBEsol against r2SCAN": {"on_each_member's_sign": {"agree": 3, "disagree": 0}, "on_each_pair's_order": {"agree": 3, "disagree": 0}, "mean_difference": -437.0, "mean_absolute_difference_as_percent_of_the_mean_size": 10.6, "mean_absolute_difference_in_changes_between_members_as_percent_of_their_mean_size": 21.5}, "LDA against r2SCAN": {"on_each_member's_sign": {"agree": 3, "disagree": 0}, "on_each_pair's_order": {"agree": 3, "disagree": 0}, "mean_difference": -314.0, "mean_absolute_difference_as_percent_of_the_mean_size": 7.6, "mean_absolute_difference_in_changes_between_members_as_percent_of_their_mean_size": 22.0}}}, {"quantity": "the highest energy on the path that relaxes sideways, in mJ/m²", "methods_and_checks": [{"for": ["−3% of normal strain", "+3% of normal strain"], "about": "r²SCAN relaxed a member in our DFT code, with plane waves and PAW, and any other functional is a single point on that structure, scaled to its own volume but for HSE06 and TASK. The strain lies along the normal, with the plane's lattice held. Every functional's energy is at r²SCAN's constant normal stress, and counts the work done against that, which is most of the strain's effect, so their agreement on it says little. The energy of slip hasn't been checked against measurements. The effect of strain or of carriers hasn't been checked against measurements."}, {"for": ["none"], "about": "r²SCAN relaxed a member in our DFT code, with plane waves and PAW, and any other functional is a single point on that structure, scaled to its own volume but for HSE06 and TASK. The energy of slip hasn't been checked against measurements."}], "members": [{"member": "−3% of normal strain", "r2SCAN": 3840.0, "HSE06": 3831.0, "PBEsol": 3331.0, "LDA": 3444.0}, {"member": "none", "r2SCAN": 3808.0, "HSE06": 3830.0, "PBEsol": 3341.0, "LDA": 3451.0, "r2SCAN in VASP": 3841.0}, {"member": "+3% of normal strain", "r2SCAN": 3682.0, "HSE06": 3750.0, "PBEsol": 3267.0, "LDA": 3380.0}], "agreement": {"margin": 5.0, "all methods": {"on_each_member's_sign": {"agree": 3, "disagree": 0}, "on_each_pair's_order": {"agree": 2, "disagree": 1}}, "HSE06 against r2SCAN": {"on_each_member's_sign": {"agree": 3, "disagree": 0}, "on_each_pair's_order": {"agree": 2, "disagree": 0, "too_close_to_tell": 1}, "mean_difference": 27.0, "mean_absolute_difference_as_percent_of_the_mean_size": 0.9, "mean_absolute_difference_in_changes_between_members_as_percent_of_their_mean_size": 48.7}, "PBEsol against r2SCAN": {"on_each_member's_sign": {"agree": 3, "disagree": 0}, "on_each_pair's_order": {"agree": 2, "disagree": 1}, "mean_difference": -464.0, "mean_absolute_difference_as_percent_of_the_mean_size": 12.3, "mean_absolute_difference_in_changes_between_members_as_percent_of_their_mean_size": 59.5}, "LDA against r2SCAN": {"on_each_member's_sign": {"agree": 3, "disagree": 0}, "on_each_pair's_order": {"agree": 2, "disagree": 1}, "mean_difference": -352.0, "mean_absolute_difference_as_percent_of_the_mean_size": 9.3, "mean_absolute_difference_in_changes_between_members_as_percent_of_their_mean_size": 59.5}}}]}